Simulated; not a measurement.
{"property": "local vibrational modes of a defect", "host": "α-quartz SiO₂", "formula": "SiO2", "defect": "C on a site of O paired with C on a site of Si", "symbol": "C_O–C_Si", "charge": "+2", "space_group_of_the_host": "P3_221", "series": ["Local modes of C on a site of O paired with another defect, in α-quartz SiO₂", "Local modes of C_O–C_Si in α-quartz SiO₂, by charge", "Local modes of C_O–C_Si(+2) across hosts"], "method": "Every value is calculated by DFT, and not measured, in the plane-wave PAW program VASP 6.6.1, and is in the meta-GGA r²SCAN unless it's under another method's name. The cell has 72 sites, on the lattice of r²SCAN in our DFT code, with one mean-value k-point, a cutoff of 500 eV and the PAW files C_GW_new, O_GW_new and Si. Its charge has a uniform background, and its forces no correction for that. Each run began with a rough one in PBEsol, from neutral atoms, whose mismatch in charge can set off a BRMIX warning there. The form and spin that it starts from were the lowest at this charge in HSE06, in a search of many sites, shapes and spins in our DFT code, on an earlier build, in which this charge is stable for some Fermi levels. That leaves out states whose carrier spreads into the host's bands. Such a search misses a lower form in about 4% of cases. r²SCAN relaxed that start, and moved each light atom (C#1 and C#2) by ±0.02 Å along three axes. The other force constants began as the perfect supercell's in r²SCAN, with guessed springs for new bonds. Those that a local mode needs were then calculated, by further moves along it, until at least 95% of it lay along calculated moves. That analysis is by our own code. To compare methods, the screened hybrid HSE06 and the GGAs PBEsol and RPBE were each set to relax the defect in that cell, and to move it there along the highest of those modes, up to three (only the highest of a degenerate set), allowing for a small change in their shape. All keep that one lattice. Each method's own would change its values. There is no dispersion term, spin–orbit coupling, temperature or zero-point expansion of the lattice.", "lab_check": "For modes of heavier atoms, r²SCAN passed a check against 45 measured lines in semiconductors, with none in an oxide. It found no mode for one. Its harmonic values of the rest were 2.0% off on average and 9% at worst, and its changes between defects in one host were 8% off, with the right sign in 269 of the 270 that were over 3%. HSE06 was about 2% off, and PBEsol and RPBE 3 to 4% too low. Over both H and heavier atoms, 45 isotope shifts were 4.6% off. Most of the measured lines were read in abstracts, reviews and tables, and no mode in a gap of the host's bands was among them.", "known_error": "In 95 defects in oxides, nitrides and other crystals with wide gaps, a cell of about twice this size changed local modes by 0.5% on average and 2.6% at most, but for one that relaxed otherwise. A 2×2×2 k-mesh changed those of about 120 defects by 0.2% on average and 3% at most. Harder PAW files at 950 eV changed 115 defects' modes by 0.5% on average and 7% at most. Moving every atom changed three defects' by at most 0.2%. A mode near a band's edge can count as local in one cell and not in another, and one can be missed if it's weakly localised, above all in a gap, or if it lies mostly on a displaced neighbour. Under 1,000 cm⁻¹ HSE06's values, which come from its forces, are now and then rough. ", "definitions": "A local mode here lies outside the perfect crystal's phonon bands (over 1% above their top, or in a gap and 2.5% clear of them), and has at least 30% of its kinetic energy on the light atoms and their neighbours. The defect's other atoms may have modes of their own, which are given apart, and only where they were calculated and lie over 2% above the bands. The point group is that of the atoms within about 3 Å of the defect, to 0.05 Å. Modes that it makes degenerate are given as one, at their mean, since the cell's shape and its k-points can split them, and can lower the point group too. Wavenumbers are harmonic unless they're called anharmonic, and are for each element's commonest isotope. Whether a mode shows in infrared absorption or Raman scattering isn't calculated. A light atom's force constants and own wavenumbers are with every other atom held, along its three principal axes, and aren't lines of a spectrum. Its quartiles are those of the wavenumbers among which its kinetic energy along that axis is shared once all atoms move. Inside the host's bands these are rough, since they rest mostly on the perfect crystal's force constants, and are no sharp lines. A small v is a vacancy.", "structure_in_r²SCAN": {"shape": "One C lies 0.54 Å from a 4-fold site of Si, with 2 O at 1.26 Å and 1 C at 1.53 Å. One C lies between the sites, with 1 O at 1.25 Å, 1 C at 1.53 Å and 1 Si at 2.04 Å. A 2-fold site of O is empty, 1.89 Å from the C and 1.29 Å from the C. Those two atoms are 1.53 Å apart.", "point_group": "C1", "atoms_Å": {"C#1": "0.000 0.000 0.000", "C#2": "0.290 -0.196 1.488", "O#3": "-0.758 -0.404 2.142", "O#4": "-0.512 1.126 -0.225", "O#5": "0.157 -0.917 -0.846", "Si#6": "2.126 -0.296 2.370", "O#7": "3.224 -0.349 1.216", "O#8": "5.902 0.004 1.483"}, "largest_force_left_eV/Å": 0.008}, "electrons_in_r²SCAN": {"net_spin_μB": 0, "least_gap_within_one_spin_at_the_k_point_eV": 2.54, "energies_of_other_net_spins_above_it_unrelaxed_eV": {"2 μB": 2.4}}, "top_of_the_host's_phonon_bands_in_r²SCAN": "1226 cm⁻¹, from the force constants of a perfect cell of 144 sites. Those lack the long-range field of the longest longitudinal optical waves, which may lie higher, or in a gap. Without that field a gap among the optical bands can also close, and a mode in it then isn't listed.", "local_modes": [{"r²SCAN_wavenumber_cm⁻¹": 1623, "degeneracy": 1, "lies": "32% above the host's phonon bands", "shares_of_its_kinetic_energy": {"C#1": 0.66, "O#4": 0.17, "O#5": 0.14}, "moves_for_a_longest_of_1": {"C#1": "0.36 -0.91 -0.21", "O#4": "-0.19 0.39 -0.11", "O#5": "-0.07 0.30 0.25"}, "changes_of_bonds_with_those_moves": {"C#1–O#4": 1.37, "C#1–O#5": -1.24}, "direction_of_C#1's_move": "78° from the c axis", "isotopes_in_r²SCAN": [{"change": "¹³C in place of ¹²C at C#1 and C#2", "wavenumber_cm⁻¹": 1581, "shift_cm⁻¹": -41.8}], "by_method_cm⁻¹": {"r²SCAN": 1623, "HSE06": 1680, "PBEsol": 1610, "RPBE": 1571, "r²SCAN with harder PAW files at 950 eV": 1628}, "methods'_range_as_%_of_their_mean": 6.7}, {"r²SCAN_wavenumber_cm⁻¹": 1554, "degeneracy": 1, "lies": "27% above the host's phonon bands", "motion": "It mainly stretches O#3–C#2.", "shares_of_its_kinetic_energy": {"C#2": 0.56, "O#3": 0.4}, "moves_for_a_longest_of_1": {"C#1": "0.00 0.01 0.17", "C#2": "0.83 0.15 -0.53", "O#3": "-0.62 -0.10 0.38", "O#4": "-0.03 0.06 -0.04", "O#5": "0.02 -0.07 -0.08"}, "changes_of_bonds_with_those_moves": {"C#1–O#4": 0.1, "C#1–O#5": 0.23, "C#1–C#2": -0.55, "C#2–O#3": 1.73, "C#2–Si#6": -0.54}, "direction_of_C#2's_move": "58° from the c axis", "isotopes_in_r²SCAN": [{"change": "¹³C in place of ¹²C at C#1 and C#2", "wavenumber_cm⁻¹": 1519, "shift_cm⁻¹": -34.8}, {"change": "¹⁸O in place of ¹⁶O at O#3", "wavenumber_cm⁻¹": 1520, "shift_cm⁻¹": -33.9}], "by_method_cm⁻¹": {"r²SCAN": 1554, "HSE06": 1636, "PBEsol": 1536, "RPBE": 1509, "r²SCAN with harder PAW files at 950 eV": 1564}, "methods'_range_as_%_of_their_mean": 8.2}, {"r²SCAN_wavenumber_cm⁻¹": 1455, "degeneracy": 1, "lies": "19% above the host's phonon bands", "shares_of_its_kinetic_energy": {"C#1": 0.5, "O#5": 0.23, "O#4": 0.2, "C#2": 0.04}, "moves_for_a_longest_of_1": {"C#1": "-0.29 0.11 -0.95", "C#2": "0.24 0.01 0.10", "O#3": "-0.14 -0.03 0.08", "O#4": "0.25 -0.44 0.20", "O#5": "-0.07 0.41 0.42"}, "changes_of_bonds_with_those_moves": {"C#1–O#4": -0.92, "C#1–O#5": -1.11, "C#1–C#2": 1.14, "C#2–O#3": 0.31, "C#2–Si#6": -0.26}, "direction_of_C#1's_move": "18° from the c axis", "isotopes_in_r²SCAN": [{"change": "¹³C in place of ¹²C at C#1 and C#2", "wavenumber_cm⁻¹": 1425, "shift_cm⁻¹": -29.9}], "by_method_cm⁻¹": {"r²SCAN": 1455, "HSE06": 1502, "PBEsol": 1430, "RPBE": 1403, "r²SCAN with harder PAW files at 950 eV": 1457}, "methods'_range_as_%_of_their_mean": 6.8}, {"r²SCAN_wavenumber_cm⁻¹": 1004, "degeneracy": 1, "lies": "in the gap between the host's phonon bands, from 861 to 1062 cm⁻¹", "motion": "It's shared by C#1 and C#2.", "shares_of_its_kinetic_energy": {"C#2": 0.43, "O#5": 0.18, "O#4": 0.17, "C#1": 0.16}, "moves_for_a_longest_of_1": {"C#1": "-0.44 -0.04 -0.42", "C#2": "0.50 -0.15 0.85", "O#3": "-0.06 0.02 -0.11", "O#4": "-0.16 0.51 -0.04", "O#5": "0.26 -0.46 -0.19", "Si#6": "-0.04 0.03 -0.07", "O#7": "-0.03 0.00 0.05"}, "changes_of_bonds_with_those_moves": {"C#1–O#4": 0.32, "C#1–O#5": 0.24, "C#1–C#2": 1.43, "C#2–Si#6": -0.89}, "direction_of_C#2's_move": "32° from the c axis", "isotopes_in_r²SCAN": [{"change": "¹³C in place of ¹²C at C#1 and C#2", "wavenumber_cm⁻¹": 980, "shift_cm⁻¹": -23.9}]}], "light_atoms_in_r²SCAN": [{"atom": "C#1", "neighbours_Å": {"O#4": 1.257, "O#5": 1.258, "C#2": 1.529}, "principal_axes": [{"axis": "-0.37 0.90 0.22", "force_constant_eV/Å²": 80.7, "own_wavenumber_cm⁻¹": 1352, "quartiles_cm⁻¹": [530, 1620, 1620]}, {"axis": "-0.27 0.13 -0.95", "force_constant_eV/Å²": 59.9, "own_wavenumber_cm⁻¹": 1165, "quartiles_cm⁻¹": [830, 1460, 1460]}, {"axis": "0.89 0.41 -0.19", "force_constant_eV/Å²": 21.3, "own_wavenumber_cm⁻¹": 695, "quartiles_cm⁻¹": [440, 750, 840]}]}, {"atom": "C#2", "neighbours_Å": {"O#3": 1.253, "C#1": 1.529, "Si#6": 2.039}, "principal_axes": [{"axis": "-0.85 -0.14 0.52", "force_constant_eV/Å²": 65.1, "own_wavenumber_cm⁻¹": 1215, "quartiles_cm⁻¹": [430, 1550, 1550]}, {"axis": "-0.53 0.20 -0.82", "force_constant_eV/Å²": 31.7, "own_wavenumber_cm⁻¹": 848, "quartiles_cm⁻¹": [640, 840, 1000]}, {"axis": "-0.01 0.97 0.24", "force_constant_eV/Å²": 15.8, "own_wavenumber_cm⁻¹": 598, "quartiles_cm⁻¹": [500, 640, 720]}]}], "bonds_by_method_Å": {"mean from C#1 to O#4 and O#5": {"r²SCAN": 1.257, "HSE06": 1.25, "PBEsol": 1.262, "RPBE": 1.27, "r²SCAN with harder PAW files at 950 eV": 1.256}, "C#2–O#3": {"r²SCAN": 1.253, "HSE06": 1.242, "PBEsol": 1.257, "RPBE": 1.262, "r²SCAN with harder PAW files at 950 eV": 1.251}}, "host_crystal": {"primitive_cell_Å": ["4.9192 0.0000 0.0000", "-2.4596 4.2602 0.0000", "0.0000 0.0000 5.4160"], "supercell_matrices": {"72 sites": [[-1, -2, -1], [1, 2, -1], [2, 0, -1]]}}, "run_times": ["r²SCAN relaxation, force constants and local modes, in VASP, in the small cell (72 atoms): 3,504 s on 16 vCPUs (AMD EPYC).", "HSE06 relaxation and displacements, in VASP, in the small cell (72 atoms): 4,217 s on 16 vCPUs (AMD EPYC).", "PBEsol relaxation and displacements, in VASP, in the small cell (72 atoms): 629 s on 16 vCPUs (AMD EPYC).", "RPBE relaxation and displacements, in VASP, in the small cell (72 atoms): 523 s on 16 vCPUs (AMD EPYC).", "r²SCAN relaxation and displacements, in VASP, in the small cell, with harder PAW files at 950 eV (72 atoms): 6,790 s on 16 vCPUs (AMD EPYC).", "r²SCAN single point at another spin, in VASP, in the small cell (72 atoms): 152 s on 16 vCPUs (AMD EPYC)."]}